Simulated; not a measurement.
{"property": "local vibrational modes of a defect", "host": "4H-SiC", "formula": "SiC", "defect": "C on a site of Si paired with a vacancy of Si", "symbol": "C_Si–v_Si", "charge": "-1", "space_group_of_the_host": "P6_3mc", "series": ["Local modes of C on a site of Si paired with another defect, in 4H-SiC", "Local modes of C_Si–v_Si in 4H-SiC, by charge", "Local modes of C_Si–v_Si(-1) across hosts"], "method": "Every value is calculated by DFT, and not measured, in the plane-wave PAW program VASP 6.6.1, and is in the meta-GGA r²SCAN unless it's under another method's name. The cell has 96 sites, on the lattice of r²SCAN in our DFT code, with one mean-value k-point, a cutoff of 500 eV and the PAW files C_GW_new and Si. Its charge has a uniform background, and its forces no correction for that. Each run began with a rough one in PBEsol, from neutral atoms, whose mismatch in charge can set off a BRMIX warning there. The form and spin that it starts from were the lowest at this charge in HSE06, in a search of many sites, shapes and spins in our DFT code, on an earlier build, in which this charge is stable for some Fermi levels. That leaves out states whose carrier spreads into the host's bands. Such a search misses a lower form in about 4% of cases. r²SCAN relaxed that start, and moved the light atom (C#1) by ±0.02 Å along three axes. The other force constants began as the perfect supercell's in r²SCAN, with guessed springs for new bonds. Those that a local mode needs were then calculated, by further moves along it, until at least 95% of it lay along calculated moves. That analysis is by our own code. To compare methods, the screened hybrid HSE06 and the GGAs PBEsol and RPBE were each set to relax the defect in that cell, and to move it there along the highest of those modes, up to three (only the highest of a degenerate set), allowing for a small change in their shape. All keep that one lattice. Each method's own would change its values. There is no dispersion term, spin–orbit coupling, temperature or zero-point expansion of the lattice.", "lab_check": "For modes of heavier atoms, r²SCAN passed a check against 45 measured lines in semiconductors, with none in an oxide. It found no mode for one. Its harmonic values of the rest were 2.0% off on average and 9% at worst, and its changes between defects in one host were 8% off, with the right sign in 269 of the 270 that were over 3%. HSE06 was about 2% off, and PBEsol and RPBE 3 to 4% too low. Over both H and heavier atoms, 45 isotope shifts were 4.6% off. Most of the measured lines were read in abstracts, reviews and tables, and no mode in a gap of the host's bands was among them.", "known_error": "In 95 defects in oxides, nitrides and other crystals with wide gaps, a cell of about twice this size changed local modes by 0.5% on average and 2.6% at most, but for one that relaxed otherwise. A 2×2×2 k-mesh changed those of about 120 defects by 0.2% on average and 3% at most. Harder PAW files at 950 eV changed 115 defects' modes by 0.5% on average and 7% at most. Moving every atom changed three defects' by at most 0.2%. A mode near a band's edge can count as local in one cell and not in another, and one can be missed if it's weakly localised, above all in a gap, or if it lies mostly on a displaced neighbour. Under 1,000 cm⁻¹ HSE06's values, which come from its forces, are now and then rough. ", "definitions": "A local mode here lies outside the perfect crystal's phonon bands (over 1% above their top, or in a gap and 2.5% clear of them), and has at least 30% of its kinetic energy on the light atoms and their neighbours. The defect's other atoms may have modes of their own, which are given apart, and only where they were calculated and lie over 2% above the bands. The point group is that of the atoms within about 3 Å of the defect, to 0.05 Å. Modes that it makes degenerate are given as one, at their mean, since the cell's shape and its k-points can split them, and can lower the point group too. Wavenumbers are harmonic unless they're called anharmonic, and are for each element's commonest isotope. Whether a mode shows in infrared absorption or Raman scattering isn't calculated. A light atom's force constants and own wavenumbers are with every other atom held, along its three principal axes, and aren't lines of a spectrum. Its quartiles are those of the wavenumbers among which its kinetic energy along that axis is shared once all atoms move. Inside the host's bands these are rough, since they rest mostly on the perfect crystal's force constants, and are no sharp lines. A small v is a vacancy.", "notes": ["In the search another spin lay within about 0.1 eV, so its spin is undecided.", "PBEsol has no value for a mode that may mix strongly with others in that method, or that it found unstable."], "structure_in_r²SCAN": {"shape": "One C lies on a 4-fold site of Si, with 4 C at 1.57 to 1.71 Å. A 4-fold site of Si is empty, 3.14 Å from the C.", "point_group": "Cs", "atoms_Å": {"C#1": "0.000 0.000 0.000", "C#2": "0.132 0.074 1.567", "C#3": "-0.037 1.573 -0.574", "C#4": "1.349 -0.826 -0.575", "C#5": "-1.405 -0.817 -0.534", "Si#6": "-1.548 -0.899 -2.464", "C#7": "-0.037 3.496 -3.102", "C#8": "-3.262 0.050 1.881", "C#9": "-1.601 4.397 -5.498", "C#10": "-1.586 -2.846 1.879"}, "largest_force_left_eV/Å": 0.006}, "electrons_in_r²SCAN": {"net_spin_μB": 3, "moments_in_the_atoms'_spheres_μB": {"C#2": 0.44, "C#5": 0.06, "C#8": 0.36, "C#9": 0.31, "C#10": 0.34}, "least_gap_within_one_spin_at_the_k_point_eV": 1.29, "energies_of_other_net_spins_above_it_unrelaxed_eV": {"1 μB": 0.08, "5 μB": 2.69}}, "top_of_the_host's_phonon_bands_in_r²SCAN": "956 cm⁻¹, from the force constants of a perfect cell of 160 sites. Those lack the long-range field of the longest longitudinal optical waves, which may lie higher, or in a gap. Without that field a gap among the optical bands can also close, and a mode in it then isn't listed.", "local_modes": [{"r²SCAN_wavenumber_cm⁻¹": 701, "degeneracy": 1, "lies": "in the gap between the host's phonon bands, from 627 to 740 cm⁻¹", "motion": "It's mostly a motion of other atoms, with under a tenth of its kinetic energy on C#1.", "shares_of_its_kinetic_energy": {"C#3": 0.36, "C#4": 0.18, "C#7": 0.06, "C#5": 0.05, "C#1": 0.04}, "moves_for_a_longest_of_1": {"C#1": "-0.08 -0.21 0.23", "C#2": "0.05 -0.05 -0.07", "C#3": "-0.17 0.98 -0.05", "C#4": "0.50 -0.50 -0.05", "C#5": "-0.29 -0.25 -0.06", "Si#6": "0.04 0.05 0.01", "C#7": "0.07 -0.08 -0.40"}, "changes_of_bonds_with_those_moves": {"C#1–C#2": -0.29, "C#1–C#3": 1.23, "C#1–C#4": 0.7, "C#1–C#5": 0.28}, "isotopes_in_r²SCAN": [{"change": "¹³C in place of ¹²C at C#1", "wavenumber_cm⁻¹": 700, "shift_cm⁻¹": -1.0}], "by_method_cm⁻¹": {"r²SCAN": 701, "HSE06": 723, "PBEsol": 707, "RPBE": 707}, "methods'_range_as_%_of_their_mean": 3.0}, {"r²SCAN_wavenumber_cm⁻¹": 685, "degeneracy": 1, "lies": "in the gap between the host's phonon bands, from 627 to 740 cm⁻¹", "shares_of_its_kinetic_energy": {"C#4": 0.4, "C#1": 0.17, "C#3": 0.17, "C#5": 0.03}, "moves_for_a_longest_of_1": {"C#1": "-0.33 0.56 0.05", "C#2": "-0.07 0.10 -0.02", "C#3": "-0.13 -0.61 0.19", "C#4": "0.89 -0.38 -0.24", "C#5": "-0.24 0.11 -0.05", "Si#6": "0.06 -0.05 0.01", "C#7": "-0.03 0.04 0.20"}, "changes_of_bonds_with_those_moves": {"C#1–C#3": -1.15, "C#1–C#4": 1.54, "C#1–C#5": 0.17}, "isotopes_in_r²SCAN": [{"change": "¹³C in place of ¹²C at C#1", "wavenumber_cm⁻¹": 681, "shift_cm⁻¹": -4.3}, {"change": "¹³C in place of ¹²C at C#4", "wavenumber_cm⁻¹": 673, "shift_cm⁻¹": -11.9}], "by_method_cm⁻¹": {"r²SCAN": 685, "HSE06": 721, "PBEsol": 703, "RPBE": 698}, "methods'_range_as_%_of_their_mean": 5.2}, {"r²SCAN_wavenumber_cm⁻¹": 646, "degeneracy": 1, "lies": "in the gap between the host's phonon bands, from 627 to 740 cm⁻¹", "motion": "It's mostly a motion of other atoms, with under a tenth of its kinetic energy on C#1.", "shares_of_its_kinetic_energy": {"C#5": 0.54, "Si#6": 0.07, "C#4": 0.04, "C#1": 0.03, "C#10": 0.02}, "moves_for_a_longest_of_1": {"C#1": "0.21 0.11 -0.07", "C#2": "-0.08 -0.05 -0.07", "C#3": "0.03 -0.18 0.01", "C#4": "-0.24 0.15 0.01", "C#5": "-0.81 -0.45 -0.38", "Si#6": "0.12 0.08 0.18", "C#7": "0.00 0.02 0.05", "C#8": "-0.10 0.07 -0.08", "C#10": "0.01 -0.17 -0.09"}, "changes_of_bonds_with_those_moves": {"C#1–C#3": -0.29, "C#1–C#4": -0.4, "C#1–C#5": 1.2}, "isotopes_in_r²SCAN": [{"change": "¹³C in place of ¹²C at C#1", "wavenumber_cm⁻¹": 646, "shift_cm⁻¹": -0.5}, {"change": "¹³C in place of ¹²C at C#5", "no_value": "It then mixes with other modes, or no longer counts as local."}], "by_method_cm⁻¹": {"r²SCAN": 646, "HSE06": 686, "RPBE": 661}, "methods'_range_as_%_of_their_mean": 6.0}], "light_atoms_in_r²SCAN": [{"atom": "C#1", "neighbours_Å": {"C#2": 1.575, "C#3": 1.675, "C#4": 1.683, "C#5": 1.711}, "principal_axes": [{"axis": "-0.07 -0.07 1.00", "force_constant_eV/Å²": 25.7, "own_wavenumber_cm⁻¹": 763, "quartiles_cm⁻¹": [590, 820, 950]}, {"axis": "-0.45 0.89 0.03", "force_constant_eV/Å²": 20.4, "own_wavenumber_cm⁻¹": 679, "quartiles_cm⁻¹": [590, 630, 780]}, {"axis": "0.89 0.45 0.09", "force_constant_eV/Å²": 16.8, "own_wavenumber_cm⁻¹": 616, "quartiles_cm⁻¹": [530, 610, 640]}]}], "bonds_by_method_Å": {"C#1–C#2": {"r²SCAN": 1.575, "HSE06": 1.574, "PBEsol": 1.565, "RPBE": 1.573}}, "host_crystal": {"primitive_cell_Å": ["3.0779 0.0000 0.0000", "-1.5390 2.6655 0.0000", "0.0000 0.0000 10.0772"], "supercell_matrices": {"96 sites": [[4, 2, 0], [-2, 2, 0], [1, 2, 1]]}}, "run_times": ["r²SCAN relaxation, force constants and local modes, in VASP, in the small cell (95 atoms): 5,075 s on 16 vCPUs (AMD EPYC).", "HSE06 relaxation and displacements, in VASP, in the small cell (95 atoms): 2,923 s on 32 vCPUs (AMD EPYC).", "PBEsol relaxation and displacements, in VASP, in the small cell (95 atoms): 706 s on 16 vCPUs (AMD EPYC).", "RPBE relaxation and displacements, in VASP, in the small cell (95 atoms): 706 s on 16 vCPUs (AMD EPYC).", "r²SCAN single point at another spin, in VASP, in the small cell, 2 runs (95 atoms): 91 to 139 s each on 16 vCPUs (AMD EPYC)."]}